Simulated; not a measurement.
{"material": "P4/mmm NbIr(110) on P2₁3 FeSi(100)", "family": "metals on semiconductors and insulators", "design": {"substrate": "FeSi", "film": "NbIr", "fit": 1}, "method": "One abrupt interface between two stoichiometric slabs in vacuum, at 0 K, with the film strained to the substrate. Indices are on the axes of each space group's standard setting. Each crystal was relaxed beforehand in r²SCAN+rVV10 in VASP. The learned potential PET-MAD ranked its faces and endings, and with D3 chose the arrangement, and but for magnetic metals and some other magnets set the film's thinning and inner displacements and each slab's far face, which DFT holds as they are. r²SCAN+rVV10 in our DFT code (PAW, 480 eV, dipole correction) relaxed up to 6 Å on each side of the interface, and the same atoms of each slab alone, for up to three pairs of endings. The values are those of the pair with the highest work of separation less the cost of its two cuts, which is the potential's less what the bare slabs gain in DFT. Band edges are those of the unstrained bulk crystals in HSE06, plus any spin–orbit shift from r²SCAN in VASP, lined up by the atoms' potentials in each slab's middle, and followed to the interface along any field there.", "check_against_measurements": {"summary": "The barriers were compared with published measurements on 249 pairs, whatever face was measured and with a pair's two barriers related by its measured gap, and were 0.45 eV off for electrons and 0.53 for holes (root mean square), with the largest misses on wide gaps. Their differences between two substrates under one metal beat predicting none, though for electrons only narrowly without the gaps of over 5 eV, but those between two metals on one substrate didn't: they were 0.44 eV off against 0.38, though 70% of those measured at 0.2 eV or more had the right sign. The works were compared with those of 62 pairs, mostly from liquid drops on ceramics or glass and then raised by 28% (the median by which the solid metals' calculated surface energies exceed their liquids' measured surface tensions), and were 0.76 J/m² too high on average, most of all on nitrides, SiC and diamond, and their differences were worse than predicting none (1.04 against 0.54 J/m²). The dipole is unchecked. Where two metals' barriers were calculated to differ by 0.65 eV or more, the measured difference was typically a third of that, so a ranking of metals is the calculation's, and may not hold in real contacts. The 25 electron barriers that were calculated at 0.6 eV or less, with 1.5 eV or more for holes, were 0.5 eV too low on average. About a fifth of the library was added after this comparison: most of its magnets, ordered alloys and semimetals, every crystal of over 24 atoms, and those with Pr, Nd or a noble gas. Eleven electron barriers with those metals, seven of them Cr's, were then 0.77 eV off, or 0.43 without Cr on BN, which was 2.2 eV too low. Three more were stopped unfinished.", "properties": {"electron barrier": {"bar": "missed, with an error in a change of substrate of 0.63 eV, against a bar of 0.40 and 1.31 for predicting no change", "least_change_taken_as_resolved": "0.65 eV"}, "hole barrier": {"bar": "missed, with an error in a change of substrate of 0.80 eV, against a bar of 0.40 and 1.71 for predicting no change", "least_change_taken_as_resolved": "0.8 eV"}}, "failed": {"a barrier's change between two metals on one substrate": "an error of 0.44 eV, against a bar of 0.40 and 0.38 for predicting no change", "work of separation": "an error in a change of 1.04 J/m², against a bar of 0.45 and 0.54 for predicting no change"}}, "known_limit": "Against measurements of liquid metals on crystals with a gap, this method's works of separation did worse than predicting no change. They are those of ideal, clean faces, and can be many times the measured ones, above all on diamond, SiC and nitrides.", "warnings": ["Nothing tests whether the two crystals would react, or whether this interface could be grown. Other faces, endings or oxygen contents can give very different values."], "caution": "Some of these results are doubtful; see the notes after them.", "substrate": {"formula": "FeSi", "space_group": "P2_13", "lattice_lengths_A": [4.399, 4.399, 4.399], "face": "(100)", "cells_in_the_ending": 1, "outer_planes_before_relaxing": "FeSi, FeSi at 0.9 Å, FeSi at 2.2 Å", "hse06_gap_eV": 1.46, "r2scan_rvv10_gap_without_spin_orbit_coupling_eV": 0.33, "spin_orbit_coupling_included": false, "bare_ionisation_energy_eV": 5.31, "bare_electron_affinity_eV": 3.85}, "film": {"formula": "NbIr", "space_group": "P4/mmm", "lattice_lengths_A": [2.853, 2.853, 3.857], "face": "(110)", "cells_in_the_ending": 1, "outer_planes_before_relaxing": "NbIr, NbIr at 2.0 Å", "note": "The lattice lengths are the unstrained crystal's, and the bare levels the strained film's.", "bare_work_function_eV": 4.68}, "fit": "5 cells of NbIr(110) on 4 of FeSi(100), with [1-1-2] along [010], in 77.4 Å² and 236 atoms; the film is strained by +2.0% and −2.5% in the plane and +0.7% along its normal", "values": {"electron_barrier_eV": 0.79, "hole_barrier_eV": 0.66, "work_of_separation_J_per_m2": 4.91, "shortest_distance_across_A": 2.27, "interface_dipole_eV": 0.03}, "standard_errors": {}, "definitions": {"electron_barrier_eV": "The substrate's conduction edge less the Fermi level.", "hole_barrier_eV": "The Fermi level less the substrate's valence edge.", "work_of_separation_J_per_m2": "The energy to part the interface into two relaxed slabs, with the film still strained.", "shortest_distance_across_A": "The shortest distance between an atom of the substrate and one of the film.", "interface_dipole_eV": "How far joining raises the film's levels against the substrate's, from where a common vacuum level puts them."}, "search": ["the learned potential PET-MAD, with D3's dispersion, relaxed 32 placings, and has a work of separation of 5.18 J/m² for this one", "FeSi ends, before relaxing and in one cell of its face, in FeSi, FeSi at 0.9 Å, FeSi at 2.2 Å", "NbIr ends, before relaxing and in one cell of its face, in NbIr, NbIr at 2.0 Å", "NbIr's (110) is (100) on the fcc-like axes that are often used for it"], "other_endings": [], "bonding": "shortest distance across 2.27 Å (Nb–Fe, the film's atom first); contacts within 1.17 times their covalent radii and 0.7 Å of both atoms' shortest: Nb–Fe 10.3 per nm² at 2.27–3.03 Å, Ir–Fe 9.0 per nm² at 2.27–2.97 Å, Ir–Si 7.8 per nm² at 2.31–2.78 Å, Nb–Si 11.6 per nm² at 2.47–3.08 Å", "structure": {"cell_A": [[8.797, 0.0, 0.0], [0.0, 8.797, 0.0], [0.0, 0.0, 48.0]], "symbols": "Fe Si Si Fe Fe Si Si Fe Fe Si Si Fe Fe Si Si Fe Fe Si Si Fe Fe Si Si Fe Fe Si Si Fe Fe Si Si Fe Fe Si Si Fe Fe Si Si Fe Fe Si Si Fe Fe Si Si Fe Fe Si Si Fe Fe Si Si Fe Fe Si Si Fe Fe Si Si Fe Fe Si Si Fe Fe Si Si Fe Fe Si Si Fe Fe Si Si Fe Fe Si Si Fe Fe Si Si Fe Fe Si Si Fe Fe Si Si Fe Fe Si Si Fe Fe Si Si Fe Fe Si Si Fe Fe Si Si Fe Fe Si Si Fe Fe Si Si Fe Fe Si Si Fe Fe Si Si Fe Fe Si Si Fe Fe Si Si Fe Fe Si Si Fe Fe Si Si Fe Fe Si Si Fe Fe Si Si Fe Fe Si Si Fe Fe Si Si Fe Fe Si Si Fe Fe Si Si Fe Fe Si Si Fe Fe Si Si Fe Nb Ir Nb Ir Nb Ir Nb Ir Nb Ir Nb Ir Nb Ir Nb Ir Nb Ir Nb Ir Nb Ir Nb Ir Nb Ir Nb Ir Nb Ir Nb Ir Nb Ir Nb Ir Nb Ir Nb Ir Nb Ir Nb Ir Nb Ir Nb Ir Nb Ir Nb Ir Nb Ir Nb Ir Nb Ir Nb Ir", "substrate_atoms": 176, "positions_from_the_learned_potential_A": [[1.69, 2.61, 6.61], [3.88, 1.78, 6.58], [1.8, 0.4, 7.24], [3.94, 3.94, 7.45], [0.48, 1.69, 8.68], [2.6, 2.6, 8.72], [0.4, 3.99, 9.55], [2.69, 0.49, 9.64], [1.71, 2.69, 10.84], [3.99, 1.8, 10.94], [1.8, 0.4, 11.73], [3.9, 3.9, 11.83], [0.5, 1.7, 13.03], [2.6, 2.6, 13.13], [0.4, 4.0, 13.93], [2.7, 0.5, 14.03], [1.7, 2.7, 15.23], [4.0, 1.8, 15.33], [1.8, 0.4, 16.13], [3.9, 3.9, 16.22], [0.5, 1.7, 17.43], [2.6, 2.6, 17.53], [0.4, 4.0, 18.33], [2.7, 0.5, 18.42], [1.7, 2.7, 19.63], [4.0, 1.8, 19.73], [1.8, 0.4, 20.53], [3.9, 3.9, 20.62], [0.5, 1.7, 21.83], [2.6, 2.6, 21.92], [0.4, 4.0, 22.73], [2.7, 0.5, 22.82], [1.7, 2.7, 24.03], [4.0, 1.8, 24.12], [1.8, 0.41, 24.91], [3.9, 3.9, 25.01], [0.49, 1.71, 26.22], [2.6, 2.62, 26.31], [0.39, 4.0, 27.11], [2.7, 0.52, 27.15], [1.68, 2.68, 28.41], [3.98, 1.75, 28.61], [1.66, 0.57, 29.15], [3.91, 3.88, 29.36], [1.69, 7.01, 6.61], [3.88, 6.18, 6.58], [1.8, 4.8, 7.24], [3.94, 8.34, 7.45], [0.48, 6.09, 8.68], [2.6, 7.0, 8.72], [0.4, 8.39, 9.55], [2.69, 4.89, 9.64], [1.71, 7.09, 10.84], [3.99, 6.2, 10.94], [1.8, 4.8, 11.73], [3.9, 8.3, 11.83], [0.5, 6.1, 13.03], [2.6, 7.0, 13.13], [0.4, 8.4, 13.93], [2.7, 4.9, 14.03], [1.7, 7.09, 15.23], [4.0, 6.2, 15.33], [1.8, 4.8, 16.13], [3.9, 8.3, 16.22], [0.5, 6.1, 17.43], [2.6, 7.0, 17.53], [0.4, 8.4, 18.33], [2.7, 4.9, 18.42], [1.7, 7.09, 19.63], [4.0, 6.2, 19.73], [1.8, 4.8, 20.53], [3.9, 8.3, 20.62], [0.5, 6.1, 21.83], [2.6, 7.0, 21.92], [0.4, 8.4, 22.73], [2.7, 4.9, 22.82], [1.7, 7.09, 24.03], [4.0, 6.2, 24.12], [1.8, 4.8, 24.92], [3.9, 8.3, 25.01], [0.51, 6.1, 26.22], [2.62, 7.0, 26.33], [0.44, 8.36, 27.07], [2.71, 4.9, 27.21], [1.74, 7.06, 28.46], [3.94, 6.2, 28.71], [1.75, 4.74, 29.27], [3.83, 8.44, 29.38], [6.09, 2.61, 6.61], [8.28, 1.78, 6.58], [6.2, 0.4, 7.24], [8.34, 3.94, 7.45], [4.88, 1.69, 8.68], [7.0, 2.6, 8.72], [4.8, 3.99, 9.55], [7.09, 0.49, 9.64], [6.1, 2.69, 10.84], [8.39, 1.8, 10.94], [6.2, 0.4, 11.73], [8.3, 3.9, 11.83], [4.9, 1.7, 13.03], [7.0, 2.6, 13.13], [4.8, 4.0, 13.93], [7.09, 0.5, 14.03], [6.1, 2.7, 15.23], [8.4, 1.8, 15.33], [6.2, 0.4, 16.13], [8.3, 3.9, 16.22], [4.9, 1.7, 17.43], [7.0, 2.6, 17.53], [4.8, 4.0, 18.33], [7.09, 0.5, 18.42], [6.1, 2.7, 19.63], [8.4, 1.8, 19.73], [6.2, 0.4, 20.53], [8.3, 3.9, 20.62], [4.9, 1.7, 21.83], [7.0, 2.6, 21.92], [4.8, 4.0, 22.73], [7.09, 0.5, 22.82], [6.1, 2.7, 24.03], [8.4, 1.8, 24.12], [6.19, 0.4, 24.92], [8.3, 3.9, 25.01], [4.91, 1.7, 26.23], [7.0, 2.61, 26.33], [4.81, 3.96, 27.09], [7.1, 0.48, 27.17], [6.1, 2.63, 28.5], [8.35, 1.8, 28.53], [6.25, 0.32, 29.28], [8.21, 3.99, 29.35], [6.09, 7.01, 6.61], [8.28, 6.18, 6.58], [6.2, 4.8, 7.24], [8.34, 8.34, 7.45], [4.88, 6.09, 8.68], [7.0, 7.0, 8.72], [4.8, 8.39, 9.55], [7.09, 4.89, 9.64], [6.1, 7.09, 10.84], [8.39, 6.2, 10.94], [6.2, 4.8, 11.73], [8.3, 8.3, 11.83], [4.9, 6.1, 13.03], [7.0, 7.0, 13.13], [4.8, 8.4, 13.93], [7.09, 4.9, 14.03], [6.1, 7.09, 15.23], [8.4, 6.2, 15.33], [6.2, 4.8, 16.13], [8.3, 8.3, 16.22], [4.9, 6.1, 17.43], [7.0, 7.0, 17.53], [4.8, 8.4, 18.33], [7.09, 4.9, 18.42], [6.1, 7.09, 19.63], [8.4, 6.2, 19.73], [6.2, 4.8, 20.53], [8.3, 8.3, 20.62], [4.9, 6.1, 21.83], [7.0, 7.0, 21.92], [4.8, 8.4, 22.73], [7.09, 4.9, 22.82], [6.1, 7.09, 24.03], [8.4, 6.2, 24.12], [6.19, 4.81, 24.91], [8.3, 8.3, 25.01], [4.89, 6.1, 26.22], [7.0, 7.01, 26.31], [4.79, 8.39, 27.13], [7.08, 4.91, 27.14], [6.09, 7.04, 28.42], [8.41, 6.15, 28.57], [6.0, 4.88, 29.12], [8.4, 8.27, 29.28], [0.81, 1.21, 41.42], [6.98, 2.1, 41.34], [8.74, 2.97, 39.37], [7.86, 0.33, 39.4], [0.82, 1.2, 37.35], [6.98, 2.09, 37.34], [8.76, 2.94, 35.31], [7.84, 0.32, 35.31], [0.84, 1.17, 33.26], [6.96, 2.13, 33.3], [0.06, 2.71, 31.15], [7.71, 0.32, 31.42], [2.57, 6.49, 41.42], [8.74, 7.38, 41.34], [1.7, 8.25, 39.37], [0.82, 5.61, 39.4], [2.58, 6.48, 37.35], [8.74, 7.36, 37.34], [1.69, 8.23, 35.29], [0.82, 5.57, 35.29], [2.57, 6.5, 33.32], [8.65, 7.32, 33.26], [1.63, 8.06, 31.26], [0.7, 5.61, 31.17], [4.33, 2.97, 41.42], [1.7, 3.86, 41.34], [3.46, 4.73, 39.37], [2.58, 2.09, 39.4], [4.34, 2.96, 37.35], [1.7, 3.85, 37.34], [3.47, 4.72, 35.27], [2.56, 2.09, 35.29], [4.31, 2.99, 33.28], [1.69, 3.81, 33.12], [3.51, 4.92, 31.34], [2.61, 1.92, 31.01], [6.09, 8.25, 41.42], [3.46, 0.34, 41.34], [5.22, 1.21, 39.37], [4.34, 7.37, 39.4], [6.1, 8.24, 37.35], [3.46, 0.33, 37.34], [5.19, 1.26, 35.32], [4.34, 7.37, 35.31], [6.05, 8.29, 33.35], [3.45, 0.35, 33.22], [5.22, 1.53, 31.18], [4.42, 7.41, 31.38], [7.85, 4.73, 41.42], [5.22, 5.62, 41.34], [6.98, 6.49, 39.37], [6.1, 3.85, 39.4], [7.86, 4.72, 37.35], [5.22, 5.6, 37.34], [6.99, 6.47, 35.36], [6.12, 3.86, 35.32], [7.9, 4.69, 33.24], [5.35, 5.59, 33.28], [6.93, 6.57, 31.02], [6.23, 3.89, 31.22]], "relaxed_positions_A": [[1.69, 2.61, 6.61], [3.88, 1.78, 6.58], [1.8, 0.4, 7.24], [3.94, 3.94, 7.45], [0.48, 1.69, 8.68], [2.6, 2.6, 8.72], [0.4, 3.99, 9.55], [2.69, 0.49, 9.64], [1.71, 2.69, 10.84], [3.99, 1.8, 10.94], [1.8, 0.4, 11.73], [3.9, 3.9, 11.83], [0.5, 1.7, 13.03], [2.6, 2.6, 13.13], [0.4, 4.0, 13.93], [2.7, 0.5, 14.03], [1.7, 2.7, 15.23], [4.0, 1.8, 15.33], [1.8, 0.4, 16.13], [3.9, 3.9, 16.22], [0.5, 1.7, 17.43], [2.6, 2.6, 17.53], [0.4, 4.0, 18.33], [2.7, 0.5, 18.42], [1.7, 2.7, 19.63], [4.0, 1.8, 19.73], [1.8, 0.4, 20.53], [3.9, 3.9, 20.62], [0.5, 1.7, 21.83], [2.6, 2.6, 21.92], [0.4, 4.0, 22.73], [2.7, 0.5, 22.82], [1.7, 2.7, 24.03], [4.0, 1.8, 24.12], [1.8, 0.4, 24.92], [3.9, 3.9, 25.02], [0.49, 1.7, 26.22], [2.61, 2.61, 26.32], [0.39, 4.0, 27.12], [2.71, 0.51, 27.16], [1.68, 2.67, 28.41], [3.98, 1.73, 28.62], [1.66, 0.56, 29.14], [3.91, 3.86, 29.36], [1.69, 7.01, 6.61], [3.88, 6.18, 6.58], [1.8, 4.8, 7.24], [3.94, 8.34, 7.45], [0.48, 6.09, 8.68], [2.6, 7.0, 8.72], [0.4, 8.39, 9.55], [2.69, 4.89, 9.64], [1.71, 7.09, 10.84], [3.99, 6.2, 10.94], [1.8, 4.8, 11.73], [3.9, 8.3, 11.83], [0.5, 6.1, 13.03], [2.6, 7.0, 13.13], [0.4, 8.4, 13.93], [2.7, 4.9, 14.03], [1.7, 7.09, 15.23], [4.0, 6.2, 15.33], [1.8, 4.8, 16.13], [3.9, 8.3, 16.22], [0.5, 6.1, 17.43], [2.6, 7.0, 17.53], [0.4, 8.4, 18.33], [2.7, 4.9, 18.42], [1.7, 7.09, 19.63], [4.0, 6.2, 19.73], [1.8, 4.8, 20.53], [3.9, 8.3, 20.62], [0.5, 6.1, 21.83], [2.6, 7.0, 21.92], [0.4, 8.4, 22.73], [2.7, 4.9, 22.82], [1.7, 7.09, 24.03], [4.0, 6.2, 24.12], [1.8, 4.8, 24.93], [3.9, 8.3, 25.01], [0.51, 6.09, 26.23], [2.62, 6.99, 26.35], [0.44, 8.36, 27.08], [2.72, 4.89, 27.24], [1.72, 7.06, 28.47], [3.95, 6.19, 28.7], [1.73, 4.71, 29.31], [3.8, 8.41, 29.4], [6.09, 2.61, 6.61], [8.28, 1.78, 6.58], [6.2, 0.4, 7.24], [8.34, 3.94, 7.45], [4.88, 1.69, 8.68], [7.0, 2.6, 8.72], [4.8, 3.99, 9.55], [7.09, 0.49, 9.64], [6.1, 2.69, 10.84], [8.39, 1.8, 10.94], [6.2, 0.4, 11.73], [8.3, 3.9, 11.83], [4.9, 1.7, 13.03], [7.0, 2.6, 13.13], [4.8, 4.0, 13.93], [7.09, 0.5, 14.03], [6.1, 2.7, 15.23], [8.4, 1.8, 15.33], [6.2, 0.4, 16.13], [8.3, 3.9, 16.22], [4.9, 1.7, 17.43], [7.0, 2.6, 17.53], [4.8, 4.0, 18.33], [7.09, 0.5, 18.42], [6.1, 2.7, 19.63], [8.4, 1.8, 19.73], [6.2, 0.4, 20.53], [8.3, 3.9, 20.62], [4.9, 1.7, 21.83], [7.0, 2.6, 21.92], [4.8, 4.0, 22.73], [7.09, 0.5, 22.82], [6.1, 2.7, 24.03], [8.4, 1.8, 24.12], [6.19, 0.4, 24.93], [8.3, 3.9, 25.01], [4.91, 1.7, 26.23], [7.0, 2.6, 26.35], [4.83, 3.97, 27.1], [7.11, 0.47, 27.2], [6.09, 2.64, 28.49], [8.35, 1.77, 28.56], [6.23, 0.3, 29.32], [8.2, 3.92, 29.36], [6.09, 7.01, 6.61], [8.28, 6.18, 6.58], [6.2, 4.8, 7.24], [8.34, 8.34, 7.45], [4.88, 6.09, 8.68], [7.0, 7.0, 8.72], [4.8, 8.39, 9.55], [7.09, 4.89, 9.64], [6.1, 7.09, 10.84], [8.39, 6.2, 10.94], [6.2, 4.8, 11.73], [8.3, 8.3, 11.83], [4.9, 6.1, 13.03], [7.0, 7.0, 13.13], [4.8, 8.4, 13.93], [7.09, 4.9, 14.03], [6.1, 7.09, 15.23], [8.4, 6.2, 15.33], [6.2, 4.8, 16.13], [8.3, 8.3, 16.22], [4.9, 6.1, 17.43], [7.0, 7.0, 17.53], [4.8, 8.4, 18.33], [7.09, 4.9, 18.42], [6.1, 7.09, 19.63], [8.4, 6.2, 19.73], [6.2, 4.8, 20.53], [8.3, 8.3, 20.62], [4.9, 6.1, 21.83], [7.0, 7.0, 21.92], [4.8, 8.4, 22.73], [7.09, 4.9, 22.82], [6.1, 7.09, 24.03], [8.4, 6.2, 24.12], [6.19, 4.8, 24.92], [8.3, 8.3, 25.01], [4.88, 6.1, 26.23], [7.0, 7.0, 26.31], [4.8, 8.39, 27.14], [7.09, 4.91, 27.15], [6.1, 7.04, 28.42], [8.4, 6.12, 28.6], [6.01, 4.88, 29.15], [8.39, 8.25, 29.3], [0.78, 1.26, 41.43], [6.95, 2.15, 41.35], [8.71, 3.02, 39.38], [7.83, 0.38, 39.41], [0.79, 1.26, 37.36], [6.95, 2.14, 37.35], [8.73, 2.99, 35.32], [7.82, 0.37, 35.32], [0.82, 1.22, 33.31], [6.95, 2.17, 33.32], [0.02, 2.77, 31.21], [7.68, 0.37, 31.41], [2.54, 6.54, 41.43], [8.71, 7.43, 41.35], [1.67, 8.3, 39.38], [0.79, 5.66, 39.41], [2.55, 6.53, 37.36], [8.71, 7.42, 37.35], [1.67, 8.29, 35.32], [0.78, 5.63, 35.3], [2.51, 6.56, 33.37], [8.64, 7.39, 33.28], [1.58, 8.13, 31.28], [0.63, 5.71, 31.12], [4.3, 3.02, 41.43], [1.67, 3.91, 41.35], [3.43, 4.78, 39.38], [2.55, 2.14, 39.41], [4.31, 3.02, 37.36], [1.67, 3.9, 37.35], [3.44, 4.76, 35.27], [2.54, 2.15, 35.3], [4.3, 3.01, 33.31], [1.68, 3.89, 33.14], [3.47, 4.95, 31.35], [2.58, 1.97, 31.0], [6.06, 8.3, 41.43], [3.43, 0.39, 41.35], [5.19, 1.26, 39.38], [4.31, 7.42, 39.41], [6.07, 8.29, 37.36], [3.43, 0.38, 37.35], [5.17, 1.3, 35.34], [4.31, 7.41, 35.32], [6.02, 8.35, 33.37], [3.43, 0.39, 33.24], [5.2, 1.58, 31.19], [4.33, 7.46, 31.4], [7.82, 4.78, 41.43], [5.19, 5.67, 41.35], [6.95, 6.54, 39.38], [6.07, 3.9, 39.41], [7.83, 4.77, 37.36], [5.19, 5.66, 37.35], [6.95, 6.53, 35.37], [6.09, 3.91, 35.34], [7.86, 4.77, 33.28], [5.29, 5.64, 33.29], [6.87, 6.64, 31.05], [6.2, 3.94, 31.25]], "largest_force_eV_per_A": 0.064}, "notes_on_the_results": {"warnings": ["Alone, the slab of FeSi has states deep in its gap, as a face that isn't fully reconstructed does. Its bare levels, the dipole and the work may therefore be far from a real surface's."]}, "run_times": ["structure search with the learned potential PET-MAD and D3 (236 atoms): 408 s on 16 vCPUs (AMD EPYC).", "r²SCAN+rVV10 potentials and edges of a bulk crystal in our DFT code (8 atoms): 6 s on 16 vCPUs (AMD EPYC).", "HSE06 band edges of a bulk crystal in our DFT code (8 atoms): 10 s on 16 vCPUs (AMD EPYC).", "r²SCAN+rVV10 relaxation of a slab in our DFT code, 3 runs (60 to 236 atoms): 98 to 1,228 s each on 16 vCPUs (AMD EPYC, Intel Xeon).", "r²SCAN+rVV10 single point of a slab in our DFT code (236 atoms): 442 s on 60 vCPUs (AMD EPYC).", "r²SCAN+rVV10 single point of a slab in our DFT code, 2 runs (60 to 176 atoms): 74 to 137 s each on 16 vCPUs (AMD EPYC)."]}